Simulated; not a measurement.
{"series": "Core-level shifts of the host's atoms around a guest on a site of Sc next to an interstitial H in bixbyite Sc₂O₃", "what_changes": "the guest and the charge, and with them at times the shape or the kind of site", "about": "These values are gathered from the members' own records, and the series may have further members that aren't given here. A pair of members is compared in the methods that have both. The methods disagree on it if two put it in opposite orders, each by more than any stated margin, and it's otherwise too close to tell if one is within that margin. Signs are counted likewise. A percentage is null where the mean size is within the margin. Agreement between methods doesn't show that they're right.", "quantities": [{"quantity": "the O 1s shift of any O that is bonded to H, or else of the defect's own O, or else of the one whose bonds it changes most, or if our count of bonds finds none, of the one within 5.5 Å that has the largest initial-state shift, against its own site in the perfect crystal (or, if it's on none, the mean of the sites), in eV", "methods_and_checks": ["Each is a ΔSCF shift in VASP, with a whole core hole, on r²SCAN's structure in a cell of 160 sites, and is positive for a higher binding energy. A small v is a vacancy. This method missed its lab check: r²SCAN's shifts of hosts' atoms were a mean 56% off those measured for the same bonds at surfaces, at interfaces and in films, mostly too large at charged defects and too small at neutral ones, and its shifts of guests were 89% off. That of Si–H in silicon had the wrong sign, and no metal's line was checked."], "members": [{"member": "Al_Sc–H_i(+1)", "note": "The O is on or near a site of its own, 1.0 Å from the nearest part of the defect, and has 1 H at 0.99 Å, 1 Al at 2.06 Å, 3 Sc at 2.24 to 2.39 Å and 1 O at 2.60 Å. The site of Sc that holds Al is of kind 1 of 2, which has 6 O at 2.12 Å in the perfect crystal.", "r²SCAN": 2.43, "HSE06": 2.46, "PBEsol": 2.23}, {"member": "Mg_Sc–H_i(0)", "note": "The O is on or near a site of its own, 1.0 Å from the nearest part of the defect, and has 1 H at 1.02 Å, 1 Mg at 2.19 Å, 3 Sc at 2.21 to 2.36 Å and 1 O at 2.55 Å. The site of Sc that holds Mg is of kind 2 of 2, which has 6 O at 2.08 to 2.16 Å in the perfect crystal.", "r²SCAN": 1.75, "HSE06": 1.76, "PBEsol": 1.59}, {"member": "Zr_Sc–H_i(0)", "note": "The O is on or near a site of its own, 2.1 Å from the nearest part of the defect, and has 1 Zr at 2.07 Å and 3 Sc at 2.10 to 2.17 Å. The site of Sc that holds Zr is of kind 2 of 2, which has 6 O at 2.08 to 2.16 Å in the perfect crystal.", "r²SCAN": 0.32, "HSE06": 0.34, "PBEsol": 0.32}], "agreement": {"margin": 0.1, "all methods": {"on_each_member's_sign": {"agree": 3, "disagree": 0}, "on_each_pair's_order": {"agree": 3, "disagree": 0}}, "HSE06 against r²SCAN": {"on_each_member's_sign": {"agree": 3, "disagree": 0}, "on_each_pair's_order": {"agree": 3, "disagree": 0}, "mean_difference": 0.02, "mean_absolute_difference_as_percent_of_the_mean_size": 1.3, "mean_absolute_difference_in_changes_between_members_as_percent_of_their_mean_size": 0.9}, "PBEsol against r²SCAN": {"on_each_member's_sign": {"agree": 3, "disagree": 0}, "on_each_pair's_order": {"agree": 3, "disagree": 0}, "mean_difference": -0.12, "mean_absolute_difference_as_percent_of_the_mean_size": 8.0, "mean_absolute_difference_in_changes_between_members_as_percent_of_their_mean_size": 9.5}}}, {"quantity": "the Sc 2p shift of the defect's own Sc, or else of the one whose bonds it changes most, or if our count of bonds finds none, of the one within 5.5 Å that has the largest initial-state shift, against its own site in the perfect crystal (or, if it's on none, the mean of the sites), in eV", "methods_and_checks": ["Each is a ΔSCF shift in VASP, with a whole core hole, on r²SCAN's structure in a cell of 160 sites, and is positive for a higher binding energy. A small v is a vacancy. This method missed its lab check: r²SCAN's shifts of hosts' atoms were a mean 56% off those measured for the same bonds at surfaces, at interfaces and in films, mostly too large at charged defects and too small at neutral ones, and its shifts of guests were 89% off. That of Si–H in silicon had the wrong sign, and no metal's line was checked."], "members": [{"member": "Al_Sc–H_i(+1)", "note": "The Sc is on or near a site of its own, 2.2 Å from the nearest part of the defect, and has 6 O at 2.06 to 2.24 Å and 1 H at 2.18 Å. The site of Sc that holds Al is of kind 1 of 2, which has 6 O at 2.12 Å in the perfect crystal.", "r²SCAN": 0.25, "HSE06": 0.28, "PBEsol": 0.23}, {"member": "Zr_Sc–H_i(0)", "note": "The Sc is on or near a site of its own, 2.1 Å from the nearest part of the defect, and has 6 O at 2.07 to 2.22 Å and 1 H at 2.11 Å. The site of Sc that holds Zr is of kind 2 of 2, which has 6 O at 2.08 to 2.16 Å in the perfect crystal.", "r²SCAN": -0.06, "HSE06": -0.09, "PBEsol": -0.08}], "agreement": {"margin": 0.1, "all methods": {"on_each_member's_sign": {"agree": 1, "disagree": 0, "too_close_to_tell": 1}, "on_each_pair's_order": {"agree": 1, "disagree": 0}}, "HSE06 against r²SCAN": {"on_each_member's_sign": {"agree": 1, "disagree": 0, "too_close_to_tell": 1}, "on_each_pair's_order": {"agree": 1, "disagree": 0}, "mean_difference": 0.0, "mean_absolute_difference_as_percent_of_the_mean_size": 19.4, "mean_absolute_difference_in_changes_between_members_as_percent_of_their_mean_size": 19.4}, "PBEsol against r²SCAN": {"on_each_member's_sign": {"agree": 1, "disagree": 0, "too_close_to_tell": 1}, "on_each_pair's_order": {"agree": 1, "disagree": 0}, "mean_difference": -0.02, "mean_absolute_difference_as_percent_of_the_mean_size": 12.9, "mean_absolute_difference_in_changes_between_members_as_percent_of_their_mean_size": 0.0}}}]}